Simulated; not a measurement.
{"formula": "Ti3Mn2Si3", "space_group": "Cmcm", "property": "magnetic ground state among collinear orders", "method": {"name": "r²SCAN", "program": "dft", "known_error": "On metals of V to Ni other than oxides and halides in our tests, it told rightly whether a magnet has a net moment or is an antiferromagnet in 82 of 96, made strong magnets' net moments 14% too large on average, and gave moments to 13 of 22 that have no magnetic order. Its competing phases and elements may have used any of our builds. Put on one zero, their energies agreed within 0.13 meV per atom in nine of ten, but about one magnetic run in fifty ended in another state."}, "notes": ["The moments are spins alone, and a site's is that within a sphere whose radius is about 0.4 of its atom's shortest bond.", "A label such as Ti1 counts that element's sites, in the structure's order.", "Plain r²SCAN's moments in the antiferromagnetic metals that we tested were about right where the measured ones are large, but 1 to 2 μB too high where those are about 2 μB or less. Plain r²SCAN also gives moments, small or large, to many metals that have no magnetic order."], "caution": "Some of these results are doubtful; see the notes after them.", "structure": {"cell": {"a": 3.61, "b": 10.262, "c": 12.442}, "sites": [["Ti", "4c", 0, 0.1496, 0.25], ["Ti", "8f", 0, 0.4317, 0.1154], ["Mn", "8f", 0, 0.2716, 0.5841], ["Si", "4c", 0, 0.8501, 0.25], ["Si", "8f", 0, 0.0985, 0.0441]], "relaxed_in": "r²SCAN", "starting_structure": "a guess, made by putting other elements into a known structure and scaling its cell"}, "values": {"magnetic_order": "antiferromagnetic", "kind_of_order_is_decided_in_this_method": true, "net_moment_μB_per_formula_unit": 0.0, "site_moments_μB": {"Ti1": [0.57, -0.57], "Ti2": [0.27, -0.27], "Mn": [2.52, -2.52], "Si2": [0.04, -0.04]}, "list_of_orders": [{"order": "the ground state's order (spins opposed in none of the Mn–Mn pairs at 2.79 Å, none at 4.12 Å and all at 5.18 Å)", "energy_meV_per_magnetic_atom": -24}, {"order": "parallel spins", "energy_meV_per_magnetic_atom": 0}, {"order": "spins opposed in none of the Mn–Mn pairs at 2.79 Å, all at 4.12 Å and none at 5.18 Å", "energy_meV_per_magnetic_atom": 31}, {"order": "spins opposed in all of the Mn–Mn pairs at 2.79 Å, none at 4.12 Å and all at 5.18 Å", "energy_meV_per_magnetic_atom": 36}]}, "ground_state": {"method": "r²SCAN", "program": "dft", "energy_above_hull_meV_per_atom": 86}, "notes_on_the_results": {"notes": ["By their coarse meshes of k-points, the list's energies can be several meV off.", "Spins are parallel out to 4.13 Å, and opposed in all of the Mn–Mn pairs at 5.13 Å and in all at 5.44 Å. The spins form alternating (010) layers, 5.1 Å apart.", "This is the lowest state found from 20 collinear starts. The list's distances and energies, per Mn, are from rougher runs with fewer k-points, on the structure relaxed from parallel spins. With the two compared states relaxed and with the full k-points, this state lies 26 meV per Mn below parallel spins. The list leaves out further states, from +36 up."]}}